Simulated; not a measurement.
{"formula": "SrCu4S3", "space_group": "Cmcm", "property": "Bader charges", "method": {"name": "r²SCAN, with Bader's analysis of the density", "program": "our DFT code", "known_error": "In our tests on over 100 crystals, our DFT code's and VASP's mean charges of an element differed by 0.01 e in the median, and by about 0.3 e at most, in perchlorates, where our DFT code's match a calculation with all the electrons."}, "notes": ["A Bader charge is not an oxidation state: in a salt it's usually smaller, and in an alloy it also counts how the atoms share the space.", "Our own script averages the atoms' charges, and gives any maximum of the density on a bond between two like atoms of a non-metal or metalloid to those atoms.", "The remaining notes are on the crystal's structure and ground state.", "r²SCAN puts Cu's and Ag's filled d levels too high, so such a compound's gap is typically 0.6 to 1.1 eV too narrow, and can close."], "structure": {"cell": {"a": 3.881, "b": 14.119, "c": 9.963}, "sites": [["Sr", "4c", 0, 0.2443, 0.25], ["Cu", "8f", 0, 0.0018, 0.6263], ["Cu", "8f", 0, 0.4055, 0.5168], ["S", "4c", 0, 0.5666, 0.25], ["S", "8f", 0, 0.1549, 0.5595]], "relaxed_in": "r²SCAN", "starting_structure": "a guess, made by putting other elements into another crystal's structure, and relaxing or resizing it with learned potentials"}, "values": {"mean_charges_e": {"Sr": 1.54, "Cu": 0.39, "S": -1.04}, "mean_basin_volumes_Å3": {"Sr": 18.6, "Cu": 12.2, "S": 23.1}}, "ground_state": {"method": "r²SCAN", "program": "our DFT code", "energy_above_hull_meV_per_atom": 32, "magnetic_order": "none"}, "run_times": {"this_property": ["Our DFT code, r²SCAN single point with Bader charges (16 atoms, 144 k-points): 38 s on 4 vCPUs (AMD EPYC)."]}}